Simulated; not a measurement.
{"formula": "Sc3IrGa2Al3", "space_group": "P-62m", "property": "Bader charges", "method": {"name": "r²SCAN, with Bader's analysis of the density", "program": "our DFT code", "known_error": "In our tests on over 100 crystals, our DFT code's and VASP's mean charges of an element differed by 0.01 e in the median, and by about 0.3 e at most, in perchlorates, where our DFT code's match a calculation with all the electrons."}, "notes": ["A Bader charge is not an oxidation state: in a salt it's usually smaller, and in an alloy it also counts how the atoms share the space.", "Our own script averages the atoms' charges, and gives any maximum of the density on a bond between two like atoms of a non-metal or metalloid to those atoms.", "Electrons between the atoms, as in an electride, count as an atom's unless the density has a maximum there.", "The values leave out spin–orbit coupling."], "structure": {"cell": {"a": 6.656, "c": 4.118}, "sites": [["Sc", "3f", 0.4191, 0, 0], ["Ir", "1a", 0, 0, 0], ["Ga", "2d", "1/3", "2/3", 0.5], ["Al", "3g", 0.7635, 0, 0.5]], "relaxed_in": "r²SCAN", "starting_structure": "a guess, made by putting other elements into another crystal's structure, and relaxing or resizing it with learned potentials"}, "values": {"mean_charges_e": {"Sc": 1.54, "Ir": -4.33, "Ga": -2.3, "Al": 1.44}, "mean_basin_volumes_Å3": {"Sc": 11.6, "Ir": 37.0, "Ga": 28.8, "Al": 9.5}}, "ground_state": {"method": "r²SCAN", "program": "our DFT code", "energy_above_hull_meV_per_atom": 0, "magnetic_order": "none"}, "run_times": {"this_property": ["Our DFT code, r²SCAN single point with Bader charges (9 atoms, 768 k-points): 28 s on 4 vCPUs (AMD EPYC)."]}}